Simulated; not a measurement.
{"series": "Adsorption of single atoms on bare Cu₂O(111)", "what_changes": "the element", "about": "These values are gathered from the members' own records, and the series may have further members that aren't given here. A pair of members is compared in the methods that have both. The methods disagree on it if two put it in opposite orders, each by more than any stated margin, and it's otherwise too close to tell if one is within that margin. Signs are counted likewise. A percentage is null where the mean size is within the margin. Agreement between methods doesn't show that they're right.", "quantities": [{"quantity": "adsorption energy, in eV", "methods_and_checks": ["Plane-wave PAW DFT, with one adsorbate in a periodic slab's cell. A learned potential proposed the poses, r²SCAN+rVV10 relaxed the best, and the other functionals took its lowest structure, which they relaxed again on metals and left as it was elsewhere, so another form may be lower in them. Each value is for the lowest structure found in which the adsorbate stays whole, counted from the clean slab and the free adsorbate, and is negative for binding. A member that reacted in every start, or in effect in its lowest structure, is missing. Reactions weren't searched for and no barrier was calculated, so a member with no remark on a lower product may be only metastable too. Members can also differ in their cell, as each one's coverage shows, and unlike surfaces in their slab's thickness and in how fully they're ended."], "members": [{"member": "H", "note": "0.8 per nm²; H bonded to the surface's Cu at 1.51 Å; counted from a metastable form of the clean slab; its class is unchecked against measurements; its own record has a doubt", "r²SCAN+rVV10": -2.38, "rev-vdW-DF2": -2.33, "RPBE-D3": -2.21, "HSE06-D3": -2.09, "ωB97M-V": -2.02}, {"member": "N", "note": "0.8 per nm²; N bonded to the surface's Cu at 1.77 Å; counted from a metastable form of the clean slab; its class is unchecked against measurements; its own record has a doubt", "r²SCAN+rVV10": -2.62, "rev-vdW-DF2": -2.82, "RPBE-D3": -2.59, "HSE06-D3": -1.75, "ωB97M-V": -1.31}, {"member": "O", "note": "0.8 per nm²; O bonded to the surface's Cu at 1.79 Å, with 1 Cu–O bond of the slab opened; counted from a metastable form of the clean slab; on a denser k-mesh than usual; this state may have a partly filled band, so its energy may depend more than usual on the coverage; its class is unchecked against measurements; its own record has a doubt", "r²SCAN+rVV10": -4.17, "rev-vdW-DF2": -4.27, "RPBE-D3": -3.8}, {"member": "F", "note": "0.8 per nm²; F bonded to the surface's Cu at 1.79 Å; counted from a metastable form of the clean slab; its class is unchecked against measurements; its own record has a doubt", "r²SCAN+rVV10": -4.07, "rev-vdW-DF2": -4.06, "RPBE-D3": -3.7, "HSE06-D3": -3.51}, {"member": "Cl", "note": "0.8 per nm²; Cl bonded to the surface's Cu at 2.08 Å; counted from a metastable form of the clean slab; this state may have a partly filled band, so its energy may depend more than usual on the coverage; its class is unchecked against measurements; its own record has a doubt", "r²SCAN+rVV10": -3.51, "rev-vdW-DF2": -3.31, "RPBE-D3": -3.19, "HSE06-D3": -3.02}], "agreement": {"margin": 0.05, "all methods": {"on_each_member's_sign": {"agree": 5, "disagree": 0}, "on_each_pair's_order": {"agree": 9, "disagree": 1}}, "rev-vdW-DF2 against r²SCAN+rVV10": {"on_each_member's_sign": {"agree": 5, "disagree": 0}, "on_each_pair's_order": {"agree": 10, "disagree": 0}, "mean_difference": -0.008, "mean_absolute_difference_as_percent_of_the_mean_size": 3.3, "mean_absolute_difference_in_changes_between_members_as_percent_of_their_mean_size": 18.9}, "RPBE-D3 against r²SCAN+rVV10": {"on_each_member's_sign": {"agree": 5, "disagree": 0}, "on_each_pair's_order": {"agree": 10, "disagree": 0}, "mean_difference": 0.252, "mean_absolute_difference_as_percent_of_the_mean_size": 7.5, "mean_absolute_difference_in_changes_between_members_as_percent_of_their_mean_size": 17.5}, "HSE06-D3 against r²SCAN+rVV10": {"on_each_member's_sign": {"agree": 4, "disagree": 0}, "on_each_pair's_order": {"agree": 5, "disagree": 1}, "mean_difference": 0.553, "mean_absolute_difference_as_percent_of_the_mean_size": 17.6, "mean_absolute_difference_in_changes_between_members_as_percent_of_their_mean_size": 30.4}, "ωB97M-V against r²SCAN+rVV10": {"on_each_member's_sign": {"agree": 2, "disagree": 0}, "on_each_pair's_order": {"agree": 0, "disagree": 1}, "mean_difference": 0.835, "mean_absolute_difference_as_percent_of_the_mean_size": 33.4, "mean_absolute_difference_in_changes_between_members_as_percent_of_their_mean_size": 395.8}}}]}